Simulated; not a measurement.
{"material": "P-31m SrSb₂O₆(10-12) on Pbcn Rh₂O₃(100)", "family": "junctions of semiconductors and insulators", "design": {"substrate": "Rh2O3", "film": "SrSb2O6", "fit": 1}, "method": "One abrupt interface between two stoichiometric slabs in vacuum, at 0 K, with the film strained to the substrate. Indices are on the axes of each space group's standard setting. Each crystal was relaxed beforehand in r²SCAN+rVV10 in VASP. The learned potential PET-MAD ranked its faces and endings, and with D3 chose the arrangement, and but for magnetic metals and some other magnets set the film's thinning and inner displacements and each slab's far face, which DFT holds as they are. r²SCAN+rVV10 in our DFT code (PAW, 480 eV, dipole correction) relaxed up to 6 Å on each side of the interface, and the same atoms of each slab alone, for up to three pairs of endings. The values are those of the pair with the highest work of separation less the cost of its two cuts, which is the potential's less what the bare slabs gain in DFT. Band edges are those of the unstrained bulk crystals in HSE06, plus any spin–orbit shift from r²SCAN in VASP, lined up by the atoms' potentials in each slab's middle, and followed to the interface along any field there.", "check_against_measurements": {"summary": "The valence offsets were compared with published measurements on 103 pairs, whatever face was measured, and the conduction offsets on 40, many of them derived from measured gaps. They were 0.91 and 0.93 eV off (root mean square). Half of the valence offsets were within 0.38 eV, but 19 missed by over 1 eV, and the worst by 3.9 eV. Sorted afterwards, those with a face that is said to be made neutral by a partly filled plane, or with a warning of a field, did no better than predicting no change, and those with a gap of over 6 eV were about 1.2 eV off. The work and the dipole are unchecked. About a fifth of the library was added after this comparison: most of its magnets, ordered alloys and semimetals, every crystal of over 24 atoms, and those with Pr, Nd or a noble gas.", "properties": {"valence offset": {"bar": "missed, with a mean error in a change of 0.92 eV, against a bar of 0.35 and 1.76 for predicting no change", "least_change_taken_as_resolved": "0.95 eV"}, "conduction offset": {"bar": "missed, with a mean error in a change of 0.70 eV, against a bar of 0.35 and 1.42 for predicting no change", "least_change_taken_as_resolved": "0.95 eV"}}}, "warnings": ["Nothing tests how far the two crystals would react in time, or whether this interface could be grown. Other faces, endings or oxygen contents can give very different values."], "caution": "Some of these results are doubtful; see the notes after them.", "substrate": {"formula": "Rh2O3", "space_group": "Pbcn", "lattice_lengths_A": [7.244, 5.177, 5.38], "face": "(100)", "cells_in_the_ending": 1, "outer_planes_before_relaxing": "O₂, Rh₂ at 0.3 Å, O₂ at 1.1 Å, Rh₂ at 1.9 Å", "on_the_relaxed_bare_face": "each element's outermost atom lies at a depth of 0.0 Å for O and 0.3 Å for Rh", "hse06_gap_eV": 2.56, "r2scan_rvv10_gap_without_spin_orbit_coupling_eV": 0.99, "spin_orbit_coupling_included": true, "bare_ionisation_energy_eV": 6.06, "bare_electron_affinity_eV": 3.5}, "film": {"formula": "SrSb2O6", "space_group": "P-31m", "lattice_lengths_A": [5.286, 5.286, 5.347], "face": "(10-12)", "cells_in_the_ending": 1, "outer_planes_before_relaxing": "SbO, O at 0.5 Å, SrO₂ at 1.0 Å, SbO at 1.6 Å", "on_the_relaxed_bare_face": "each element's outermost atom lies at a depth of 0.0 Å for O, 0.7 Å for Sb and 1.1 Å for Sr", "note": "The lattice lengths are the unstrained crystal's, and the bare levels the strained film's.", "hse06_gap_eV": 4.86, "r2scan_rvv10_gap_without_spin_orbit_coupling_eV": 3.7, "spin_orbit_coupling_included": true, "bare_ionisation_energy_eV": 8.77, "bare_electron_affinity_eV": 3.91}, "fit": "1 cell of SrSb₂O₆(10-12) on 2 of Rh₂O₃(100), with [1-210] along [010], in 55.7 Å² and 212 atoms; the film is strained by +1.5% and −2.1% in the plane and +0.6% along its normal", "values": {"valence_offset_eV": -2.26, "conduction_offset_eV": 0.03, "work_of_separation_J_per_m2": 1.63, "shortest_distance_across_A": 2.02, "interface_dipole_eV": 0.45, "alignment": "between types I and II, as the two conduction edges are nearly level"}, "standard_errors": {}, "definitions": {"valence_offset_eV": "The film's valence edge less the substrate's.", "conduction_offset_eV": "The film's conduction edge less the substrate's.", "work_of_separation_J_per_m2": "The energy to part the interface into two relaxed slabs, with the film still strained.", "shortest_distance_across_A": "The shortest distance between an atom of the substrate and one of the film.", "interface_dipole_eV": "How far joining raises the film's levels against the substrate's, from where a common vacuum level puts them."}, "search": ["the learned potential PET-MAD, with D3's dispersion, relaxed 32 placings, and has a work of separation of 1.67 J/m² for this one", "Rh₂O₃ ends, before relaxing and in one cell of its face, in O₂, Rh₂ at 0.3 Å, O₂ at 1.1 Å, Rh₂ at 1.9 Å", "SrSb₂O₆ ends, before relaxing and in one cell of its face, in SbO, O at 0.5 Å, SrO₂ at 1.0 Å, SbO at 1.6 Å"], "other_endings": [], "bonding": "shortest distance across 2.02 Å (Sb–O, the film's atom first); contacts within 1.17 times their covalent radii and 0.7 Å of both atoms' shortest: Sb–O 1.8 per nm² at 2.02 Å, O–Rh 5.4 per nm² at 2.05–2.14 Å, Sr–O 3.6 per nm² at 2.77–2.80 Å, Sr–Rh 1.8 per nm² at 3.46 Å", "structure": {"cell_A": [[5.177, 0.0, 0.0], [0.0, 10.76, 0.0], [0.0, 0.0, 57.6]], "symbols": "O O Rh Rh O O Rh Rh O O O O Rh Rh O O Rh Rh O O O O Rh Rh O O Rh Rh O O O O Rh Rh O O Rh Rh O O O O Rh Rh O O Rh Rh O O O O Rh Rh O O Rh Rh O O O O Rh Rh O O Rh Rh O O O O Rh Rh O O Rh Rh O O O O Rh Rh O O Rh Rh O O O O Rh Rh O O Rh Rh O O O O Rh Rh O O Rh Rh O O O O Rh Rh O O Rh Rh O O O O Rh Rh O O Rh Rh O O O O Rh Rh O O Rh Rh O O O Sb O O Sr O O Sb O O Sb O O Sr O O Sb O O Sb O O Sr O O Sb O O Sb O O Sr O O Sb O O Sb O O Sr O O Sb O O Sb O O Sr O O Sb O O Sb O O Sr O O Sb O O Sb O O Sr O O Sb O", "substrate_atoms": 140, "positions_from_the_learned_potential_A": [[0.54, 2.04, 7.07], [4.63, 4.73, 7.06], [1.22, 0.2, 7.4], [3.96, 2.89, 7.4], [2.32, 4.04, 8.07], [2.85, 1.35, 8.07], [3.86, 5.21, 8.89], [1.31, 2.52, 8.89], [4.62, 3.27, 9.24], [0.55, 0.58, 9.24], [3.13, 0.61, 10.67], [2.04, 3.3, 10.67], [3.87, 2.52, 11.0], [1.3, 5.21, 11.0], [0.26, 1.34, 11.77], [4.92, 4.03, 11.77], [1.3, 2.85, 12.54], [3.88, 0.16, 12.54], [2.04, 4.77, 12.87], [3.14, 2.08, 12.87], [0.55, 2.08, 14.29], [4.63, 4.77, 14.29], [1.29, 0.16, 14.62], [3.88, 2.85, 14.62], [2.33, 4.04, 15.39], [2.85, 1.34, 15.39], [3.88, 5.22, 16.16], [1.29, 2.53, 16.16], [4.63, 3.3, 16.49], [0.55, 0.61, 16.49], [3.14, 0.61, 17.92], [2.04, 3.3, 17.92], [3.88, 2.53, 18.24], [1.3, 5.22, 18.24], [0.26, 1.34, 19.01], [4.92, 4.04, 19.01], [1.3, 2.85, 19.79], [3.88, 0.16, 19.79], [2.04, 4.77, 20.11], [3.14, 2.08, 20.11], [0.55, 2.08, 21.54], [4.63, 4.77, 21.54], [1.29, 0.16, 21.86], [3.88, 2.85, 21.86], [2.33, 4.04, 22.63], [2.85, 1.34, 22.63], [3.88, 5.22, 23.41], [1.29, 2.53, 23.41], [4.63, 3.3, 23.73], [0.55, 0.61, 23.73], [3.14, 0.61, 25.16], [2.04, 3.3, 25.16], [3.88, 2.53, 25.48], [1.3, 5.22, 25.48], [0.26, 1.34, 26.26], [4.92, 4.03, 26.25], [1.31, 2.85, 27.04], [3.87, 0.18, 27.03], [2.05, 4.75, 27.33], [3.14, 2.08, 27.37], [0.56, 2.1, 28.82], [4.61, 4.75, 28.77], [1.29, 0.18, 29.19], [3.87, 2.86, 29.17], [2.32, 4.04, 29.94], [2.85, 1.34, 30.03], [3.95, 5.26, 30.62], [1.23, 2.53, 30.65], [4.62, 3.35, 30.99], [0.51, 0.68, 31.03], [0.54, 7.42, 7.07], [4.63, 10.11, 7.06], [1.22, 5.58, 7.4], [3.96, 8.27, 7.4], [2.32, 9.42, 8.07], [2.85, 6.73, 8.07], [3.86, 10.59, 8.89], [1.31, 7.9, 8.89], [4.62, 8.65, 9.24], [0.55, 5.96, 9.24], [3.13, 5.99, 10.67], [2.04, 8.69, 10.67], [3.87, 7.9, 11.0], [1.3, 10.59, 11.0], [0.26, 6.72, 11.77], [4.92, 9.41, 11.77], [1.3, 8.23, 12.54], [3.88, 5.54, 12.54], [2.04, 10.15, 12.87], [3.14, 7.46, 12.87], [0.55, 7.46, 14.29], [4.63, 10.15, 14.29], [1.29, 5.54, 14.62], [3.88, 8.23, 14.62], [2.33, 9.42, 15.39], [2.85, 6.73, 15.39], [3.88, 10.6, 16.16], [1.29, 7.91, 16.16], [4.63, 8.68, 16.49], [0.55, 5.99, 16.49], [3.14, 5.99, 17.92], [2.04, 8.68, 17.92], [3.88, 7.91, 18.24], [1.3, 10.6, 18.24], [0.26, 6.73, 19.01], [4.92, 9.42, 19.01], [1.3, 8.23, 19.79], [3.88, 5.54, 19.79], [2.04, 10.15, 20.11], [3.14, 7.46, 20.11], [0.55, 7.46, 21.54], [4.63, 10.15, 21.54], [1.29, 5.54, 21.86], [3.88, 8.23, 21.86], [2.33, 9.42, 22.63], [2.85, 6.73, 22.63], [3.88, 10.6, 23.41], [1.29, 7.91, 23.41], [4.63, 8.68, 23.73], [0.55, 5.99, 23.73], [3.14, 5.99, 25.16], [2.04, 8.68, 25.16], [3.88, 7.91, 25.48], [1.3, 10.6, 25.48], [0.27, 6.73, 26.26], [4.92, 9.42, 26.26], [1.3, 8.25, 27.03], [3.88, 5.54, 27.02], [2.03, 10.16, 27.38], [3.14, 7.47, 27.35], [0.55, 7.49, 28.76], [4.6, 10.22, 28.78], [1.3, 5.52, 29.08], [3.87, 8.24, 29.08], [2.32, 9.39, 29.96], [2.85, 6.72, 29.86], [3.92, 10.52, 30.67], [1.26, 7.8, 30.66], [4.64, 8.63, 30.99], [0.57, 5.98, 30.86], [2.05, 0.52, 50.54], [1.8, 9.46, 49.86], [0.93, 7.95, 50.51], [5.08, 2.38, 49.72], [1.51, 5.8, 49.41], [3.39, 8.79, 49.21], [2.46, 3.36, 49.16], [1.49, 1.59, 48.9], [0.91, 10.44, 48.4], [4.7, 4.91, 48.26], [4.1, 2.97, 48.11], [3.13, 1.25, 47.82], [2.45, 6.34, 47.29], [4.08, 9.75, 47.15], [0.56, 2.25, 47.22], [5.06, 7.33, 46.74], [4.09, 5.6, 46.47], [3.45, 3.73, 46.35], [2.15, 8.83, 45.84], [1.5, 6.96, 45.65], [0.54, 5.22, 45.4], [5.05, 10.35, 44.97], [1.5, 2.9, 44.89], [3.13, 6.21, 44.81], [2.46, 0.59, 44.4], [1.5, 9.61, 44.12], [0.87, 7.72, 43.93], [4.73, 2.1, 43.53], [4.09, 0.21, 43.33], [3.14, 9.23, 43.06], [2.46, 3.6, 42.65], [4.09, 6.91, 42.57], [0.54, 10.22, 42.49], [5.05, 4.6, 42.07], [4.09, 2.86, 41.8], [3.45, 0.97, 41.6], [2.14, 6.11, 41.21], [1.5, 4.22, 41.01], [0.55, 2.48, 40.74], [5.05, 7.61, 40.33], [1.5, 0.16, 40.24], [3.13, 3.48, 40.16], [2.46, 8.61, 39.75], [1.5, 6.87, 39.48], [0.87, 4.98, 39.28], [4.73, 10.12, 38.89], [4.09, 8.23, 38.69], [3.14, 6.49, 38.42], [2.46, 0.87, 38.0], [4.09, 4.18, 37.92], [0.55, 7.5, 37.83], [5.05, 1.85, 37.42], [4.09, 0.12, 37.14], [3.43, 9.0, 36.95], [2.1, 3.39, 36.62], [1.51, 1.48, 36.37], [0.55, 10.51, 36.06], [5.06, 5.05, 35.79], [1.41, 8.16, 35.62], [3.15, 0.79, 35.5], [2.44, 5.91, 35.18], [1.48, 4.18, 34.91], [0.87, 2.28, 34.65], [4.37, 7.61, 34.31], [4.08, 5.53, 34.12], [3.12, 3.79, 33.88], [1.67, 8.15, 32.69], [4.19, 1.71, 33.2], [0.5, 4.75, 33.32], [3.6, 10.21, 32.71], [3.56, 8.27, 32.67], [3.49, 6.2, 32.36]], "relaxed_positions_A": [[0.54, 2.04, 7.07], [4.63, 4.73, 7.06], [1.22, 0.2, 7.4], [3.96, 2.89, 7.4], [2.32, 4.04, 8.07], [2.85, 1.35, 8.07], [3.86, 5.21, 8.89], [1.31, 2.52, 8.89], [4.62, 3.27, 9.24], [0.55, 0.58, 9.24], [3.13, 0.61, 10.67], [2.04, 3.3, 10.67], [3.87, 2.52, 11.0], [1.3, 5.21, 11.0], [0.26, 1.34, 11.77], [4.92, 4.03, 11.77], [1.3, 2.85, 12.54], [3.88, 0.16, 12.54], [2.04, 4.77, 12.87], [3.14, 2.08, 12.87], [0.55, 2.08, 14.29], [4.63, 4.77, 14.29], [1.29, 0.16, 14.62], [3.88, 2.85, 14.62], [2.33, 4.04, 15.39], [2.85, 1.34, 15.39], [3.88, 5.22, 16.16], [1.29, 2.53, 16.16], [4.63, 3.3, 16.49], [0.55, 0.61, 16.49], [3.14, 0.61, 17.92], [2.04, 3.3, 17.92], [3.88, 2.53, 18.24], [1.3, 5.22, 18.24], [0.26, 1.34, 19.01], [4.92, 4.04, 19.01], [1.3, 2.85, 19.79], [3.88, 0.16, 19.79], [2.04, 4.77, 20.11], [3.14, 2.08, 20.11], [0.55, 2.08, 21.54], [4.63, 4.77, 21.54], [1.29, 0.16, 21.86], [3.88, 2.85, 21.86], [2.33, 4.04, 22.63], [2.85, 1.34, 22.63], [3.88, 5.22, 23.41], [1.29, 2.53, 23.41], [4.63, 3.3, 23.73], [0.55, 0.61, 23.73], [3.14, 0.61, 25.16], [2.04, 3.3, 25.16], [3.88, 2.53, 25.48], [1.3, 5.22, 25.48], [0.26, 1.35, 26.26], [4.92, 4.03, 26.25], [1.31, 2.86, 27.03], [3.88, 0.18, 27.02], [2.06, 4.75, 27.33], [3.14, 2.08, 27.37], [0.57, 2.09, 28.8], [4.62, 4.74, 28.75], [1.3, 0.17, 29.17], [3.87, 2.85, 29.15], [2.32, 4.02, 29.92], [2.86, 1.32, 30.0], [3.95, 5.25, 30.59], [1.22, 2.52, 30.63], [4.63, 3.36, 30.97], [0.5, 0.67, 31.03], [0.54, 7.42, 7.07], [4.63, 10.11, 7.06], [1.22, 5.58, 7.4], [3.96, 8.27, 7.4], [2.32, 9.42, 8.07], [2.85, 6.73, 8.07], [3.86, 10.59, 8.89], [1.31, 7.9, 8.89], [4.62, 8.65, 9.24], [0.55, 5.96, 9.24], [3.13, 5.99, 10.67], [2.04, 8.69, 10.67], [3.87, 7.9, 11.0], [1.3, 10.59, 11.0], [0.26, 6.72, 11.77], [4.92, 9.41, 11.77], [1.3, 8.23, 12.54], [3.88, 5.54, 12.54], [2.04, 10.15, 12.87], [3.14, 7.46, 12.87], [0.55, 7.46, 14.29], [4.63, 10.15, 14.29], [1.29, 5.54, 14.62], [3.88, 8.23, 14.62], [2.33, 9.42, 15.39], [2.85, 6.73, 15.39], [3.88, 10.6, 16.16], [1.29, 7.91, 16.16], [4.63, 8.68, 16.49], [0.55, 5.99, 16.49], [3.14, 5.99, 17.92], [2.04, 8.68, 17.92], [3.88, 7.91, 18.24], [1.3, 10.6, 18.24], [0.26, 6.73, 19.01], [4.92, 9.42, 19.01], [1.3, 8.23, 19.79], [3.88, 5.54, 19.79], [2.04, 10.15, 20.11], [3.14, 7.46, 20.11], [0.55, 7.46, 21.54], [4.63, 10.15, 21.54], [1.29, 5.54, 21.86], [3.88, 8.23, 21.86], [2.33, 9.42, 22.63], [2.85, 6.73, 22.63], [3.88, 10.6, 23.41], [1.29, 7.91, 23.41], [4.63, 8.68, 23.73], [0.55, 5.99, 23.73], [3.14, 5.99, 25.16], [2.04, 8.68, 25.16], [3.88, 7.91, 25.48], [1.3, 10.6, 25.48], [0.27, 6.73, 26.25], [4.91, 9.42, 26.26], [1.3, 8.25, 27.02], [3.89, 5.53, 27.02], [2.04, 10.16, 27.38], [3.13, 7.46, 27.34], [0.56, 7.48, 28.75], [4.61, 10.21, 28.76], [1.3, 5.52, 29.08], [3.86, 8.24, 29.05], [2.32, 9.39, 29.94], [2.85, 6.72, 29.84], [3.92, 10.5, 30.66], [1.26, 7.8, 30.65], [4.64, 8.63, 30.98], [0.57, 5.99, 30.86], [2.0, 0.53, 50.47], [1.75, 9.47, 49.8], [0.89, 7.97, 50.45], [5.04, 2.39, 49.66], [1.47, 5.81, 49.35], [3.35, 8.8, 49.15], [2.41, 3.37, 49.1], [1.45, 1.6, 48.84], [0.87, 10.45, 48.34], [4.66, 4.92, 48.2], [4.06, 2.98, 48.05], [3.09, 1.26, 47.76], [2.41, 6.36, 47.22], [4.04, 9.76, 47.09], [0.52, 2.26, 47.16], [5.02, 7.34, 46.68], [4.05, 5.61, 46.4], [3.41, 3.74, 46.28], [2.11, 8.84, 45.78], [1.46, 6.97, 45.58], [0.5, 5.23, 45.33], [5.01, 10.36, 44.91], [1.46, 2.91, 44.83], [3.09, 6.22, 44.75], [2.42, 0.6, 44.33], [1.46, 9.62, 44.06], [0.82, 7.73, 43.87], [4.68, 2.11, 43.47], [4.05, 0.22, 43.27], [3.09, 9.24, 43.0], [2.42, 3.61, 42.59], [4.05, 6.92, 42.51], [0.5, 10.23, 42.42], [5.0, 4.61, 42.01], [4.05, 2.87, 41.74], [3.41, 0.98, 41.54], [2.1, 6.12, 41.15], [1.46, 4.23, 40.95], [0.51, 2.49, 40.68], [5.01, 7.63, 40.26], [1.46, 0.17, 40.18], [3.09, 3.49, 40.1], [2.42, 8.62, 39.69], [1.46, 6.88, 39.42], [0.82, 5.0, 39.22], [4.68, 10.13, 38.82], [4.05, 8.24, 38.62], [3.09, 6.5, 38.35], [2.42, 0.88, 37.94], [4.05, 4.19, 37.86], [0.5, 7.51, 37.77], [5.01, 1.85, 37.37], [4.05, 0.13, 37.08], [3.39, 9.01, 36.89], [2.05, 3.38, 36.58], [1.46, 1.49, 36.31], [0.5, 10.51, 36.01], [5.04, 5.06, 35.76], [1.37, 8.17, 35.52], [3.1, 0.79, 35.45], [2.43, 5.9, 35.17], [1.45, 4.19, 34.88], [0.83, 2.3, 34.61], [4.33, 7.6, 34.29], [4.05, 5.54, 34.1], [3.1, 3.8, 33.86], [1.63, 8.13, 32.73], [4.16, 1.71, 33.14], [0.48, 4.76, 33.29], [3.55, 10.2, 32.67], [3.52, 8.25, 32.63], [3.47, 6.19, 32.34]], "largest_force_eV_per_A": 0.058}, "notes_on_the_results": {"warnings": ["The joined cell has rearranged, moving an atom of O in SrSb₂O₆ by 1.5 Å, and another search could end elsewhere."]}, "run_times": ["structure search with the learned potential PET-MAD and D3 (212 atoms): 488 s on 16 vCPUs (Intel Xeon).", "r²SCAN+rVV10 potentials and edges of a bulk crystal in our DFT code, 2 runs (9 to 20 atoms): 5 to 10 s each on 16 vCPUs (AMD EPYC).", "HSE06 band edges of a bulk crystal in our DFT code (20 atoms): 6 s on 60 vCPUs (AMD EPYC).", "HSE06 band edges of a bulk crystal in our DFT code (9 atoms): 9 s on 16 vCPUs (AMD EPYC).", "r²SCAN+rVV10 relaxation of a slab in our DFT code, 3 runs (72 to 212 atoms): 49 to 1,160 s each on 16 vCPUs (AMD EPYC).", "r²SCAN+rVV10 single point of a slab in our DFT code, 3 runs (72 to 212 atoms): 24 to 269 s each on 16 vCPUs (AMD EPYC)."]}